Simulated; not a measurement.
{"material": "Cmm2 V₂MoO₈(010) on R-3m LaCuO₂(01-12)", "family": "junctions of semiconductors and insulators", "design": {"substrate": "LaCuO2", "film": "V2MoO8", "fit": 1}, "method": "One abrupt interface between two stoichiometric slabs in vacuum, at 0 K, with the film strained to the substrate. Indices are on the axes of each space group's standard setting. Each crystal was relaxed beforehand in r²SCAN+rVV10 in VASP. The learned potential PET-MAD ranked its faces and endings, and with D3 chose the arrangement, and but for magnetic metals and some other magnets set the film's thinning and inner displacements and each slab's far face, which DFT holds as they are. r²SCAN+rVV10 in our DFT code (PAW, 480 eV, dipole correction) relaxed up to 6 Å on each side of the interface, and the same atoms of each slab alone, for up to three pairs of endings. The values are those of the pair with the highest work of separation less the cost of its two cuts, which is the potential's less what the bare slabs gain in DFT. Band edges are those of the unstrained bulk crystals in HSE06, plus any spin–orbit shift from r²SCAN in VASP, lined up by the atoms' potentials in each slab's middle, and followed to the interface along any field there.", "check_against_measurements": {"summary": "The valence offsets were compared with published measurements on 103 pairs, whatever face was measured, and the conduction offsets on 40, many of them derived from measured gaps. They were 0.91 and 0.93 eV off (root mean square). Half of the valence offsets were within 0.38 eV, but 19 missed by over 1 eV, and the worst by 3.9 eV. Sorted afterwards, those with a face that is said to be made neutral by a partly filled plane, or with a warning of a field, did no better than predicting no change, and those with a gap of over 6 eV were about 1.2 eV off. The work and the dipole are unchecked. About a fifth of the library was added after this comparison: most of its magnets, ordered alloys and semimetals, every crystal of over 24 atoms, and those with Pr, Nd or a noble gas.", "properties": {"valence offset": {"bar": "missed, with a mean error in a change of 0.92 eV, against a bar of 0.35 and 1.76 for predicting no change", "least_change_taken_as_resolved": "0.95 eV"}, "conduction offset": {"bar": "missed, with a mean error in a change of 0.70 eV, against a bar of 0.35 and 1.42 for predicting no change", "least_change_taken_as_resolved": "0.95 eV"}}}, "known_limit": "Our DFT code often warns that a k-mesh, which is shifted off Γ, lacks the crystal's symmetry. For 107 bulk crystals with that warning, the HSE06 gaps were within 0.1 eV of VASP's. Its effect on the slabs is untested.", "warnings": ["Nothing tests how far the two crystals would react in time, or whether this interface could be grown. Other faces, endings or oxygen contents can give very different values."], "caution": "Some of these results are doubtful; see the notes after them.", "substrate": {"formula": "LaCuO2", "space_group": "R-3m", "lattice_lengths_A": [3.832, 3.832, 16.906], "face": "(01-12)", "cells_in_the_ending": 1, "outer_planes_before_relaxing": "O, LaCu at 0.7 Å, O at 1.3 Å", "on_the_relaxed_bare_face": "each element's outermost atom lies at a depth of 0.0 Å for O, 0.5 Å for La and 0.6 Å for Cu", "hse06_gap_eV": 3.82, "r2scan_rvv10_gap_without_spin_orbit_coupling_eV": 2.72, "spin_orbit_coupling_included": true, "bare_ionisation_energy_eV": 5.32, "bare_electron_affinity_eV": 1.5}, "film": {"formula": "V2MoO8", "space_group": "Cmm2", "lattice_lengths_A": [3.654, 19.198, 3.999], "face": "(010)", "cells_in_the_ending": 1, "outer_planes_before_relaxing": "O, VO at 0.4 Å, O at 2.1 Å", "on_the_relaxed_bare_face": "each element's outermost atom lies at a depth of 0.0 Å for O, 0.8 Å for V and 4.4 Å for Mo", "note": "The lattice lengths are the unstrained crystal's, and the bare levels the strained film's.", "hse06_gap_eV": 1.95, "r2scan_rvv10_gap_without_spin_orbit_coupling_eV": 1.01, "spin_orbit_coupling_included": true, "bare_ionisation_energy_eV": 8.49, "bare_electron_affinity_eV": 6.54}, "fit": "3 cells of V₂MoO₈(010) on 2 of LaCuO₂(01-12), with [100] along [2-1-10], in 46.4 Å² and 147 atoms; the film is strained by +4.9% and +0.9% in the plane and −2.9% along its normal", "values": {"valence_offset_eV": -0.59, "conduction_offset_eV": -2.46, "work_of_separation_J_per_m2": 1.59, "shortest_distance_across_A": 1.86, "interface_dipole_eV": 2.57, "alignment": "staggered (type II), with the lower conduction edge in V₂MoO₈ and the higher valence edge in LaCuO₂"}, "standard_errors": {}, "definitions": {"valence_offset_eV": "The film's valence edge less the substrate's.", "conduction_offset_eV": "The film's conduction edge less the substrate's.", "work_of_separation_J_per_m2": "The energy to part the interface into two relaxed slabs, with the film still strained.", "shortest_distance_across_A": "The shortest distance between an atom of the substrate and one of the film.", "interface_dipole_eV": "How far joining raises the film's levels against the substrate's, from where a common vacuum level puts them."}, "search": ["the learned potential PET-MAD, with D3's dispersion, relaxed 32 placings, and has a work of separation of 1.64 J/m² for this one", "LaCuO₂ ends, before relaxing and in one cell of its face, in O, LaCu at 0.7 Å, O at 1.3 Å", "V₂MoO₈ ends, before relaxing and in one cell of its face, in O, VO at 0.4 Å, O at 2.1 Å"], "other_endings": [], "bonding": "shortest distance across 1.86 Å (V–O, the film's atom first); contacts within 1.17 times their covalent radii and 0.7 Å of both atoms' shortest: V–O 4.3 per nm² at 1.86–1.90 Å, O–La 15.1 per nm² at 2.43–2.82 Å, V–Cu 2.2 per nm² at 2.96 Å", "structure": {"cell_A": [[3.832, 0.0, 0.0], [0.0, 12.108, 0.0], [0.0, 0.0, 57.6]], "symbols": "O La Cu O O La Cu O O La Cu O O La Cu O O La Cu O O La Cu O O La Cu O O La Cu O O La Cu O O La Cu O O La Cu O O La Cu O O V O O Mo O O O O V O O V O O Mo O O O O V O O V O O Mo O O O O V O O V O O Mo O O O O V O O V O O Mo O O O O V O O V O O Mo O O O O V O O V O O Mo O O O O V O O V O O Mo O O O O V O O V O O Mo O O O O V O", "substrate_atoms": 48, "positions_from_the_learned_potential_A": [[0.0, 4.65, 6.71], [1.92, 5.85, 7.2], [0.01, 2.96, 7.29], [0.01, 1.24, 7.79], [1.92, 5.86, 9.55], [0.0, 1.18, 10.19], [1.92, 4.19, 10.22], [1.92, 2.51, 10.86], [0.0, 1.06, 12.63], [1.92, 2.42, 13.28], [0.0, 5.44, 13.28], [3.83, 3.77, 13.94], [1.92, 2.28, 15.72], [0.0, 3.63, 16.37], [1.92, 0.6, 16.37], [1.92, 4.98, 17.03], [3.82, 3.57, 18.78], [1.89, 5.2, 19.34], [3.83, 1.95, 19.63], [0.01, 0.22, 20.26], [1.88, 4.35, 21.41], [0.01, 11.89, 22.77], [1.94, 2.55, 21.52], [1.99, 1.31, 22.83], [0.0, 10.7, 6.71], [1.92, 11.9, 7.2], [0.01, 9.02, 7.29], [0.01, 7.3, 7.79], [1.92, 11.91, 9.55], [0.0, 7.24, 10.19], [1.92, 10.24, 10.22], [1.92, 8.56, 10.86], [0.0, 7.12, 12.63], [1.92, 8.47, 13.28], [0.0, 11.5, 13.28], [3.83, 9.82, 13.94], [1.92, 8.33, 15.72], [0.0, 9.68, 16.37], [1.92, 6.66, 16.37], [1.92, 11.03, 17.03], [0.0, 9.56, 18.82], [1.92, 10.93, 19.56], [3.82, 7.97, 19.69], [3.8, 6.29, 20.35], [1.91, 10.31, 21.82], [3.79, 5.14, 22.58], [1.93, 8.51, 22.28], [1.94, 6.74, 23.05], [0.4, 10.05, 50.89], [2.01, 10.35, 50.54], [2.2, 7.9, 50.81], [2.14, 10.16, 48.8], [2.44, 10.55, 46.98], [2.3, 8.22, 46.97], [0.33, 10.29, 46.97], [2.14, 10.17, 45.15], [2.14, 8.16, 43.49], [2.11, 10.62, 43.44], [0.23, 10.3, 43.1], [2.15, 10.29, 41.54], [0.18, 10.61, 41.2], [0.22, 8.14, 41.17], [0.22, 10.16, 39.48], [0.5, 10.56, 37.66], [0.34, 8.21, 37.66], [2.22, 10.28, 37.66], [0.22, 10.17, 35.83], [0.23, 8.16, 34.17], [0.19, 10.62, 34.11], [2.15, 10.3, 33.78], [0.23, 10.29, 32.21], [2.1, 10.61, 31.88], [2.13, 8.14, 31.85], [2.14, 10.16, 30.16], [2.5, 10.58, 28.43], [2.29, 8.19, 28.28], [0.39, 10.33, 28.37], [2.32, 10.24, 26.56], [1.58, 8.27, 25.2], [2.17, 10.04, 24.91], [3.72, 9.86, 24.28], [0.4, 1.98, 50.89], [2.01, 2.28, 50.54], [2.2, 11.94, 50.81], [2.14, 2.09, 48.8], [2.44, 2.48, 46.98], [2.3, 0.14, 46.97], [0.33, 2.22, 46.97], [2.14, 2.09, 45.15], [2.14, 0.08, 43.49], [2.11, 2.55, 43.44], [0.23, 2.22, 43.1], [2.15, 2.22, 41.54], [0.18, 2.54, 41.2], [0.22, 0.06, 41.17], [0.22, 2.09, 39.48], [0.5, 2.49, 37.66], [0.34, 0.14, 37.66], [2.22, 2.21, 37.66], [0.22, 2.09, 35.83], [0.23, 0.08, 34.17], [0.19, 2.55, 34.11], [2.15, 2.22, 33.78], [0.23, 2.22, 32.21], [2.1, 2.54, 31.88], [2.13, 0.06, 31.85], [2.14, 2.09, 30.16], [2.35, 2.42, 28.27], [2.31, 0.16, 28.37], [0.26, 2.16, 28.25], [2.06, 2.14, 26.35], [1.82, 11.6, 24.44], [1.74, 2.24, 24.59], [0.1, 1.88, 24.51], [0.4, 6.02, 50.89], [2.01, 6.31, 50.54], [2.2, 3.86, 50.81], [2.14, 6.13, 48.8], [2.44, 6.52, 46.98], [2.3, 4.18, 46.97], [0.33, 6.26, 46.97], [2.14, 6.13, 45.15], [2.14, 4.12, 43.49], [2.11, 6.58, 43.44], [0.23, 6.26, 43.1], [2.15, 6.26, 41.54], [0.18, 6.57, 41.2], [0.22, 4.1, 41.17], [0.22, 6.13, 39.48], [0.5, 6.52, 37.66], [0.34, 4.17, 37.66], [2.22, 6.24, 37.66], [0.22, 6.13, 35.83], [0.23, 4.12, 34.17], [0.19, 6.58, 34.11], [2.15, 6.26, 33.78], [0.23, 6.26, 32.21], [2.1, 6.57, 31.88], [2.13, 4.1, 31.85], [2.14, 6.13, 30.16], [2.4, 6.48, 28.34], [2.24, 4.11, 28.33], [0.29, 6.21, 28.34], [2.07, 6.01, 26.52], [1.85, 3.85, 24.15], [1.64, 6.65, 24.92], [0.03, 6.17, 24.76]], "relaxed_positions_A": [[0.0, 4.65, 6.71], [1.92, 5.85, 7.2], [0.01, 2.96, 7.29], [0.01, 1.24, 7.79], [1.92, 5.86, 9.55], [0.0, 1.18, 10.19], [1.92, 4.19, 10.22], [1.92, 2.51, 10.86], [0.0, 1.06, 12.63], [1.92, 2.42, 13.28], [0.0, 5.44, 13.28], [3.83, 3.77, 13.94], [1.92, 2.28, 15.72], [0.0, 3.63, 16.37], [1.92, 0.6, 16.37], [1.92, 4.98, 17.03], [3.82, 3.55, 18.81], [1.9, 5.13, 19.36], [3.83, 1.94, 19.65], [0.0, 0.24, 20.32], [1.9, 4.28, 21.47], [-0.01, 11.94, 22.78], [1.92, 2.42, 21.3], [1.99, 1.45, 22.9], [0.0, 10.7, 6.71], [1.92, 11.9, 7.2], [0.01, 9.02, 7.29], [0.01, 7.3, 7.79], [1.92, 11.91, 9.55], [0.0, 7.24, 10.19], [1.92, 10.24, 10.22], [1.92, 8.56, 10.86], [0.0, 7.12, 12.63], [1.92, 8.47, 13.28], [0.0, 11.5, 13.28], [3.83, 9.82, 13.94], [1.92, 8.33, 15.72], [0.0, 9.68, 16.37], [1.92, 6.66, 16.37], [1.92, 11.03, 17.03], [-0.0, 9.56, 18.88], [1.91, 10.92, 19.55], [3.82, 7.95, 19.72], [3.82, 6.26, 20.37], [1.91, 10.35, 21.84], [3.8, 5.14, 22.58], [1.91, 8.56, 22.32], [1.95, 6.8, 23.08], [0.41, 10.06, 50.87], [2.01, 10.36, 50.52], [2.21, 7.9, 50.79], [2.15, 10.17, 48.79], [2.45, 10.56, 46.96], [2.31, 8.22, 46.96], [0.34, 10.3, 46.95], [2.15, 10.17, 45.14], [2.15, 8.16, 43.47], [2.12, 10.63, 43.42], [0.24, 10.3, 43.09], [2.16, 10.3, 41.52], [0.19, 10.61, 41.19], [0.23, 8.14, 41.15], [0.23, 10.17, 39.47], [0.51, 10.56, 37.64], [0.35, 8.21, 37.64], [2.23, 10.28, 37.65], [0.23, 10.17, 35.82], [0.24, 8.16, 34.15], [0.2, 10.63, 34.1], [2.15, 10.3, 33.77], [0.24, 10.3, 32.2], [2.11, 10.61, 31.87], [2.14, 8.14, 31.83], [2.15, 10.17, 30.15], [2.54, 10.56, 28.4], [2.32, 8.2, 28.25], [0.43, 10.29, 28.35], [2.33, 10.31, 26.53], [1.55, 8.29, 25.28], [2.16, 10.04, 24.88], [3.7, 9.86, 24.24], [0.41, 1.99, 50.87], [2.01, 2.28, 50.52], [2.21, 11.94, 50.79], [2.15, 2.1, 48.79], [2.45, 2.49, 46.96], [2.31, 0.15, 46.96], [0.34, 2.23, 46.95], [2.15, 2.1, 45.14], [2.15, 0.09, 43.47], [2.12, 2.55, 43.42], [0.24, 2.23, 43.09], [2.16, 2.23, 41.52], [0.19, 2.54, 41.19], [0.23, 0.07, 41.15], [0.23, 2.1, 39.47], [0.51, 2.49, 37.64], [0.35, 0.14, 37.64], [2.23, 2.21, 37.65], [0.23, 2.1, 35.82], [0.24, 0.09, 34.15], [0.2, 2.55, 34.1], [2.15, 2.23, 33.77], [0.24, 2.23, 32.2], [2.11, 2.54, 31.87], [2.14, 0.07, 31.83], [2.15, 2.1, 30.15], [2.39, 2.46, 28.23], [2.37, 0.15, 28.36], [0.29, 2.19, 28.28], [2.09, 2.17, 26.39], [1.8, 11.61, 24.4], [1.73, 2.31, 24.57], [0.09, 1.93, 24.56], [0.41, 6.02, 50.87], [2.01, 6.32, 50.52], [2.21, 3.87, 50.79], [2.15, 6.13, 48.79], [2.45, 6.52, 46.96], [2.31, 4.19, 46.96], [0.34, 6.26, 46.95], [2.15, 6.14, 45.14], [2.15, 4.13, 43.47], [2.12, 6.59, 43.42], [0.24, 6.27, 43.09], [2.16, 6.26, 41.52], [0.19, 6.58, 41.19], [0.23, 4.11, 41.15], [0.23, 6.13, 39.47], [0.51, 6.53, 37.64], [0.35, 4.18, 37.64], [2.23, 6.25, 37.65], [0.23, 6.14, 35.82], [0.24, 4.13, 34.15], [0.2, 6.59, 34.1], [2.15, 6.27, 33.77], [0.24, 6.26, 32.2], [2.11, 6.58, 31.87], [2.14, 4.11, 31.83], [2.15, 6.13, 30.15], [2.43, 6.48, 28.31], [2.29, 4.17, 28.31], [0.32, 6.23, 28.35], [2.09, 6.02, 26.51], [1.83, 3.93, 24.18], [1.64, 6.69, 24.91], [0.03, 6.2, 24.77]], "largest_force_eV_per_A": 0.074}, "notes_on_the_results": {"warnings": ["In the slab of V₂MoO₈, the elements' potentials have shifted from the bulk's by amounts that differ by 0.48 eV, and their mean places its edges.", "The joined cell has rearranged, moving an atom of Cu in LaCuO₂ by 1.4 Å, and another search could end elsewhere.", "Alone, the slab of V₂MoO₈ has rearranged, moving an atom of O by 2.4 Å. Its bare levels are that slab's, and the work is measured against it."]}, "run_times": ["structure search with the learned potential PET-MAD and D3 (147 atoms): 579 s on 16 vCPUs (AMD EPYC).", "r²SCAN+rVV10 potentials and edges of a bulk crystal in our DFT code, 2 runs (4 to 11 atoms): 9 to 14 s each on 16 vCPUs (Intel Xeon).", "HSE06 band edges of a bulk crystal in our DFT code, 2 runs (4 to 11 atoms): 7 to 19 s each on 16 vCPUs (AMD EPYC, Intel Xeon).", "r²SCAN+rVV10 relaxation of a slab in our DFT code, 3 runs (48 to 147 atoms): 83 to 679 s each on 16 vCPUs (AMD EPYC).", "r²SCAN+rVV10 single point of a slab in our DFT code, 3 runs (48 to 147 atoms): 25 to 258 s each on 16 vCPUs (AMD EPYC, Intel Xeon)."]}